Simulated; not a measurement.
{"formula": "Ba5GaSi2", "space_group": "I4/mcm", "property": "magnetic ground state among collinear orders", "method": {"name": "r²SCAN", "program": "dft", "known_error": "On metals with no moment on V to Ni or in an f shell in our tests, it told rightly whether a magnet has a net moment or is an antiferromagnet in 4 of 7, gave moments to 7 of 18 that have no magnetic order, and made weak magnets' moments several times too large. Its competing phases and elements may have used any of our builds. Put on one zero, their energies agreed within 0.13 meV per atom in nine of ten, but about one magnetic run in fifty ended in another state."}, "notes": ["The moments are spins alone, and a site's is that within a sphere whose radius is about 0.4 of its atom's shortest bond.", "r²SCAN can give a metal moments that are too large, or that the real one lacks, and can choose the wrong order."], "caution": "Some of these results are doubtful; see the notes after them.", "structure": {"cell": {"a": 8.562, "c": 17.149}, "sites": [["Ba", "4c", 0, 0, 0], ["Ba", "16l", 0.1787, 0.6787, 0.1376], ["Ga", "4a", 0, 0, 0.25], ["Si", "8h", 0.399, 0.899, 0]], "relaxed_in": "r²SCAN", "starting_structure": "a guess, made by putting other elements into a known structure and scaling its cell"}, "values": {"magnetic_order": "ferromagnetic", "kind_of_order_is_decided_in_this_method": false, "net_moment_μB_per_formula_unit": 0.74, "magnetisation_T": 0.027, "site_moments_μB": {"Ga": 0.52}, "spin_polarisation_at_fermi_level_percent": -64, "list_of_orders": [{"order": "parallel spins", "energy_meV_per_magnetic_atom": 0}, {"order": "spins opposed in none of the Ga–Ga pairs at 6.05 Å and all at 8.59 Å", "energy_meV_per_magnetic_atom": 1.2}, {"order": "spins opposed in half of the Ga–Ga pairs at 6.05 Å and half at 8.59 Å", "energy_meV_per_magnetic_atom": 42}, {"order": "spins opposed in 1/4 of the Ga–Ga pairs at 6.05 Å and all at 8.59 Å", "energy_meV_per_magnetic_atom": 51}]}, "ground_state": {"method": "r²SCAN", "program": "dft", "energy_above_hull_meV_per_atom": 37}, "notes_on_the_results": {"notes": ["By their coarse meshes of k-points, the list's energies can be several meV off.", "The polarisation is averaged over about 0.1 eV, and is negative since it favours the minority spin.", "The magnetic order is undecided, since the lowest states are too close to rank with confidence. One of them has opposed spins and no net moment, and the values are for another.", "This is the lowest state found from nine collinear starts. The list's distances and energies, per Ga, are from rougher runs with fewer k-points, on the structure relaxed from parallel spins. With the two compared states relaxed and with the full k-points, the best other state lies 4.0 meV per Ga higher. The list leaves out further states, from +76 up."]}}